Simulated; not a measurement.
{"material": "Fm-3m ThO₂(110) on R-3m CdCN₂(11-20)", "family": "junctions of semiconductors and insulators", "design": {"substrate": "CdCN2", "film": "ThO2", "fit": 1}, "method": "One abrupt interface between two stoichiometric slabs in vacuum, at 0 K, with the film strained to the substrate. Indices are on the axes of each space group's standard setting. Each crystal was relaxed beforehand in r²SCAN+rVV10 in VASP. The learned potential PET-MAD ranked its faces and endings, and with D3 chose the arrangement, and but for magnetic metals and some other magnets set the film's thinning and inner displacements and each slab's far face, which DFT holds as they are. r²SCAN+rVV10 in our DFT code (PAW, 480 eV, dipole correction) relaxed up to 6 Å on each side of the interface, and the same atoms of each slab alone, for up to three pairs of endings. The values are those of the pair with the highest work of separation less the cost of its two cuts, which is the potential's less what the bare slabs gain in DFT. Band edges are those of the unstrained bulk crystals in HSE06, plus any spin–orbit shift from r²SCAN in VASP, lined up by the atoms' potentials in each slab's middle, and followed to the interface along any field there.", "check_against_measurements": {"summary": "The valence offsets were compared with published measurements on 103 pairs, whatever face was measured, and the conduction offsets on 40, many of them derived from measured gaps. They were 0.91 and 0.93 eV off (root mean square). Half of the valence offsets were within 0.38 eV, but 19 missed by over 1 eV, and the worst by 3.9 eV. Sorted afterwards, those with a face that is said to be made neutral by a partly filled plane, or with a warning of a field, did no better than predicting no change, and those with a gap of over 6 eV were about 1.2 eV off. The work and the dipole are unchecked. About a fifth of the library was added after this comparison: most of its magnets, ordered alloys and semimetals, every crystal of over 24 atoms, and those with Pr, Nd or a noble gas.", "properties": {"valence offset": {"bar": "missed, with a mean error in a change of 0.92 eV, against a bar of 0.35 and 1.76 for predicting no change", "least_change_taken_as_resolved": "0.95 eV"}, "conduction offset": {"bar": "missed, with a mean error in a change of 0.70 eV, against a bar of 0.35 and 1.42 for predicting no change", "least_change_taken_as_resolved": "0.95 eV"}}}, "known_limit": "Our DFT code often warns that a k-mesh, which is shifted off Γ, lacks the crystal's symmetry. For 107 bulk crystals with that warning, the HSE06 gaps were within 0.1 eV of VASP's. Its effect on the slabs is untested.", "warnings": ["Nothing tests how far the two crystals would react in time, or whether this interface could be grown. Other faces, endings or oxygen contents can give very different values."], "substrate": {"formula": "CdCN2", "space_group": "R-3m", "lattice_lengths_A": [3.533, 3.533, 14.586], "face": "(11-20)", "cells_in_the_ending": 1, "outer_planes_before_relaxing": "CdCN₂, CdCN₂ at 1.8 Å", "on_the_relaxed_bare_face": "each element's outermost atom lies at a depth of 0.0 Å for C, 0.0 Å for N and 0.1 Å for Cd", "hse06_gap_eV": 3.6, "r2scan_rvv10_gap_without_spin_orbit_coupling_eV": 2.73, "spin_orbit_coupling_included": true, "bare_ionisation_energy_eV": 5.53, "bare_electron_affinity_eV": 1.93}, "film": {"formula": "ThO2", "space_group": "Fm-3m", "lattice_lengths_A": [5.59, 5.59, 5.59], "face": "(110)", "cells_in_the_ending": 1, "outer_planes_before_relaxing": "ThO₂, ThO₂ at 2.0 Å", "on_the_relaxed_bare_face": "each element's outermost atom lies at a depth of 0.0 Å for O and 0.1 Å for Th", "note": "The lattice lengths are the unstrained crystal's, and the bare levels the strained film's.", "hse06_gap_eV": 6.03, "r2scan_rvv10_gap_without_spin_orbit_coupling_eV": 4.88, "spin_orbit_coupling_included": true, "bare_ionisation_energy_eV": 5.88, "bare_electron_affinity_eV": -0.15}, "fit": "4 cells of ThO₂(110) on 3 of CdCN₂(11-20), with [1-11] along [4-40-1], in 89.3 Å² and 252 atoms; the film is strained by +3.0% and −1.9% in the plane and −0.2% along its normal", "values": {"valence_offset_eV": -1.53, "conduction_offset_eV": 0.9, "work_of_separation_J_per_m2": 1.02, "shortest_distance_across_A": 2.2, "interface_dipole_eV": -1.18, "alignment": "straddling (type I), with the lower conduction edge in CdCN₂ and the higher valence edge in CdCN₂"}, "standard_errors": {}, "definitions": {"valence_offset_eV": "The film's valence edge less the substrate's.", "conduction_offset_eV": "The film's conduction edge less the substrate's.", "work_of_separation_J_per_m2": "The energy to part the interface into two relaxed slabs, with the film still strained.", "shortest_distance_across_A": "The shortest distance between an atom of the substrate and one of the film.", "interface_dipole_eV": "How far joining raises the film's levels against the substrate's, from where a common vacuum level puts them."}, "search": ["the learned potential PET-MAD, with D3's dispersion, relaxed 32 placings, and has a work of separation of 0.93 J/m² for this one", "CdCN₂ ends, before relaxing and in one cell of its face, in CdCN₂, CdCN₂ at 1.8 Å", "ThO₂ ends, before relaxing and in one cell of its face, in ThO₂, ThO₂ at 2.0 Å"], "other_endings": [], "bonding": "shortest distance across 2.20 Å (O–Cd, the film's atom first); contacts within 1.17 times their covalent radii and 0.7 Å of both atoms' shortest: O–Cd 3.4 per nm² at 2.20–2.30 Å, Th–N 4.5 per nm² at 2.60–2.68 Å, Th–C 4.5 per nm² at 2.80–3.27 Å", "structure": {"cell_A": [[-7.64, 5.643, 0.0], [-8.178, -5.643, 0.0], [0.0, 0.0, 51.2]], "symbols": "Cd C N N Cd C N N Cd C N N Cd C N N Cd C N N Cd C N N Cd C N N Cd C N N Cd C N N Cd C N N Cd C N N Cd C N N Cd C N N Cd C N N Cd C N N Cd C N N Cd C N N Cd C N N Cd C N N Cd C N N Cd C N N Cd C N N Cd C N N Cd C N N Cd C N N Cd C N N Cd C N N Cd C N N Cd C N N Cd C N N Cd C N N Cd C N N Cd C N N Th O O Th O O Th O O Th O O Th O O Th O O Th O O Th O O Th O O Th O O Th O O Th O O Th O O Th O O Th O O Th O O Th O O Th O O Th O O Th O O Th O O Th O O Th O O Th O O Th O O Th O O Th O O Th O O Th O O Th O O Th O O Th O O Th O O Th O O Th O O Th O O Th O O Th O O Th O O Th O O", "substrate_atoms": 132, "positions_from_the_learned_potential_A": [[-5.27, -0.0, 7.03], [-9.09, 2.82, 6.82], [-8.07, 3.51, 6.83], [-10.1, 2.12, 6.83], [-6.45, 2.82, 8.45], [-7.9, 0.0, 8.64], [-6.82, 0.57, 8.65], [-3.71, -0.57, 8.65], [-5.27, 0.0, 10.38], [-9.09, 2.82, 10.33], [-7.97, 3.31, 10.32], [-10.22, 2.33, 10.32], [-6.46, 2.82, 12.1], [-7.91, 0.0, 12.1], [-6.77, 0.48, 12.1], [-3.77, -0.48, 12.1], [-5.27, 0.0, 13.86], [-9.09, 2.82, 13.86], [-7.96, 3.3, 13.86], [-10.23, 2.35, 13.86], [-6.46, 2.82, 15.63], [-7.91, 0.0, 15.63], [-6.77, 0.48, 15.63], [-3.77, -0.48, 15.63], [-5.27, 0.0, 17.4], [-9.09, 2.82, 17.4], [-7.96, 3.3, 17.4], [-10.23, 2.35, 17.4], [-6.46, 2.82, 19.16], [-7.91, 0.0, 19.16], [-6.77, 0.48, 19.16], [-3.77, -0.48, 19.16], [-5.28, 0.0, 20.9], [-9.1, 2.82, 20.92], [-7.99, 3.34, 20.92], [-10.21, 2.3, 20.93], [-6.49, 2.87, 22.58], [-7.9, -0.0, 22.72], [-6.79, 0.51, 22.72], [-3.79, -0.47, 22.69], [-10.38, -0.11, 24.5], [-9.08, 2.9, 24.42], [-7.9, 3.27, 24.49], [-10.24, 2.51, 24.41], [-15.81, -0.0, 7.03], [-11.99, -2.82, 6.82], [-10.98, -2.13, 6.83], [-4.83, 2.12, 6.83], [-9.36, -2.82, 8.45], [-2.63, 0.0, 8.64], [-1.55, 0.57, 8.65], [-14.26, -0.57, 8.65], [-15.82, 0.0, 10.38], [-3.82, 2.82, 10.33], [-10.87, -2.33, 10.32], [-4.95, 2.33, 10.32], [-9.36, -2.82, 12.1], [-2.64, 0.0, 12.1], [-1.5, 0.48, 12.1], [-14.32, -0.48, 12.1], [-8.18, -5.64, 13.86], [-12.0, -2.82, 13.86], [-10.86, -2.35, 13.86], [-4.95, 2.35, 13.86], [-9.36, -2.82, 15.63], [-2.64, 0.0, 15.63], [-1.5, 0.48, 15.63], [-14.32, -0.48, 15.63], [-8.18, -5.64, 17.4], [-12.0, -2.82, 17.4], [-10.86, -2.35, 17.4], [-4.95, 2.35, 17.4], [-9.36, -2.82, 19.16], [-2.64, 0.0, 19.16], [-1.5, 0.48, 19.16], [-14.32, -0.48, 19.16], [-8.15, -5.61, 20.91], [-3.82, 2.82, 20.91], [-10.87, -2.35, 20.96], [-4.95, 2.34, 20.87], [-9.36, -2.85, 22.69], [-2.66, 0.0, 22.69], [-1.52, 0.46, 22.69], [-14.32, -0.43, 22.79], [-5.27, -0.04, 24.43], [-3.85, 2.84, 24.21], [-10.89, -2.36, 24.44], [-4.94, 2.31, 24.13], [-10.54, -0.0, 7.03], [-6.72, -2.82, 6.82], [-5.71, -2.13, 6.83], [-7.74, -3.52, 6.83], [-11.73, 2.82, 8.45], [-13.17, 0.0, 8.64], [-12.09, 0.57, 8.65], [-8.98, -0.57, 8.65], [-10.54, 0.0, 10.38], [-6.73, -2.82, 10.33], [-5.6, -2.33, 10.32], [-7.85, -3.31, 10.32], [-4.09, -2.82, 12.1], [-13.18, 0.0, 12.1], [-12.05, 0.48, 12.1], [-9.04, -0.48, 12.1], [-10.55, 0.0, 13.86], [-6.73, -2.82, 13.86], [-5.59, -2.35, 13.86], [-7.86, -3.3, 13.86], [-4.09, -2.82, 15.63], [-13.18, 0.0, 15.63], [-12.05, 0.48, 15.63], [-9.04, -0.48, 15.63], [-10.55, 0.0, 17.4], [-6.73, -2.82, 17.4], [-5.59, -2.35, 17.4], [-7.86, -3.3, 17.4], [-4.09, -2.82, 19.16], [-13.18, 0.0, 19.16], [-12.05, 0.48, 19.16], [-9.04, -0.48, 19.16], [-10.56, -0.03, 20.93], [-6.72, -2.82, 20.9], [-5.6, -2.34, 20.87], [-7.86, -3.29, 20.95], [-11.71, 2.78, 22.6], [-13.16, -0.0, 22.84], [-12.01, 0.43, 22.88], [-9.02, -0.52, 22.73], [-0.2, -0.05, 24.46], [-6.74, -2.85, 24.17], [-5.71, -2.23, 24.05], [-7.79, -3.45, 24.41], [-9.22, -0.54, 44.27], [-11.15, 0.78, 44.37], [-11.26, -1.87, 44.38], [-3.16, 2.28, 42.61], [-9.31, -1.93, 42.48], [-9.14, 0.85, 42.48], [-9.23, -0.54, 40.49], [-11.15, 0.87, 40.51], [-11.26, -1.95, 40.51], [-3.16, 2.28, 38.55], [-9.31, -1.94, 38.55], [-9.15, 0.87, 38.55], [-9.23, -0.54, 36.58], [-11.15, 0.88, 36.58], [-11.26, -1.95, 36.58], [-3.16, 2.28, 34.6], [-9.31, -1.94, 34.6], [-9.15, 0.87, 34.6], [-9.23, -0.54, 32.63], [-11.15, 0.88, 32.63], [-11.26, -1.95, 32.63], [-3.14, 2.28, 30.67], [-9.34, -1.96, 30.68], [-9.11, 0.85, 30.66], [-9.27, -0.56, 28.6], [-11.16, 0.91, 28.79], [-11.25, -1.95, 28.74], [-3.04, 2.24, 26.84], [-9.3, -2.28, 27.02], [-9.69, 0.45, 26.51], [-5.27, -0.54, 44.27], [-7.19, 0.78, 44.37], [-7.31, -1.87, 44.38], [-7.38, -3.36, 42.61], [-5.36, -1.93, 42.48], [-5.18, 0.85, 42.48], [-5.27, -0.54, 40.49], [-7.19, 0.87, 40.51], [-7.31, -1.95, 40.51], [-7.38, -3.36, 38.55], [-5.36, -1.94, 38.55], [-5.19, 0.87, 38.55], [-5.27, -0.54, 36.58], [-7.2, 0.88, 36.58], [-7.3, -1.95, 36.58], [-7.38, -3.36, 34.6], [-5.36, -1.94, 34.6], [-5.19, 0.87, 34.6], [-5.27, -0.54, 32.63], [-7.2, 0.88, 32.63], [-7.3, -1.95, 32.63], [-7.4, -3.35, 30.69], [-5.35, -1.95, 30.7], [-5.22, 0.86, 30.63], [-5.3, -0.56, 28.62], [-7.23, 0.92, 28.52], [-7.31, -1.91, 28.81], [-7.33, -3.42, 26.94], [-5.42, -2.09, 26.94], [-5.15, 0.74, 26.55], [-1.31, -0.54, 44.27], [-3.24, 0.78, 44.37], [-3.35, -1.87, 44.38], [-11.07, 2.28, 42.61], [-9.04, 3.71, 42.48], [-1.23, 0.85, 42.48], [-1.32, -0.54, 40.49], [-3.24, 0.87, 40.51], [-3.36, -1.95, 40.51], [-11.07, 2.28, 38.55], [-9.04, 3.7, 38.55], [-1.24, 0.87, 38.55], [-1.32, -0.54, 36.58], [-3.24, 0.88, 36.58], [-3.35, -1.95, 36.58], [-11.07, 2.28, 34.6], [-9.04, 3.7, 34.6], [-1.24, 0.87, 34.6], [-1.32, -0.54, 32.63], [-3.24, 0.88, 32.63], [-3.35, -1.95, 32.63], [-11.07, 2.29, 30.68], [-9.01, 3.68, 30.65], [-1.26, 0.85, 30.69], [-1.3, -0.64, 28.61], [-3.2, 0.88, 28.65], [-3.39, -1.92, 28.77], [-11.14, 2.23, 26.88], [-9.01, 3.23, 27.12], [-1.09, 0.61, 26.55], [-13.18, -0.54, 44.27], [-7.46, -4.86, 44.37], [-7.04, 3.77, 44.38], [-7.11, 2.28, 42.61], [-5.09, 3.71, 42.48], [-13.09, 0.85, 42.48], [-13.18, -0.54, 40.49], [-7.46, -4.77, 40.51], [-7.04, 3.69, 40.51], [-7.12, 2.28, 38.55], [-5.09, 3.7, 38.55], [-13.1, 0.87, 38.55], [-13.18, -0.54, 36.58], [-7.47, -4.77, 36.58], [-7.03, 3.69, 36.58], [-7.12, 2.28, 34.6], [-5.09, 3.7, 34.6], [-13.1, 0.87, 34.6], [-13.18, -0.54, 32.63], [-7.47, -4.77, 32.63], [-7.03, 3.69, 32.63], [-7.11, 2.27, 30.64], [-5.07, 3.68, 30.7], [-13.11, 0.87, 30.69], [-13.15, -0.55, 28.66], [-7.51, -4.79, 28.76], [-6.94, 3.7, 28.7], [-6.9, 2.36, 26.76], [-4.99, 3.5, 26.91], [-13.09, 0.84, 26.81]], "relaxed_positions_A": [[-5.27, -0.0, 7.03], [-9.09, 2.82, 6.82], [-8.07, 3.51, 6.83], [-10.1, 2.12, 6.83], [-6.45, 2.82, 8.45], [-7.9, 0.0, 8.64], [-6.82, 0.57, 8.65], [-3.71, -0.57, 8.65], [-5.27, 0.0, 10.38], [-9.09, 2.82, 10.33], [-7.97, 3.31, 10.32], [-10.22, 2.33, 10.32], [-6.46, 2.82, 12.1], [-7.91, 0.0, 12.1], [-6.77, 0.48, 12.1], [-3.77, -0.48, 12.1], [-5.27, 0.0, 13.86], [-9.09, 2.82, 13.86], [-7.96, 3.3, 13.86], [-10.23, 2.35, 13.86], [-6.46, 2.82, 15.63], [-7.91, 0.0, 15.63], [-6.77, 0.48, 15.63], [-3.77, -0.48, 15.63], [-5.27, 0.0, 17.4], [-9.09, 2.82, 17.4], [-7.96, 3.3, 17.4], [-10.23, 2.35, 17.4], [-6.46, 2.82, 19.16], [-7.91, 0.0, 19.16], [-6.77, 0.48, 19.16], [-3.77, -0.48, 19.16], [-5.28, 0.0, 20.93], [-9.09, 2.82, 20.91], [-7.97, 3.33, 20.91], [-10.21, 2.3, 20.9], [-6.46, 2.88, 22.61], [-7.88, 0.01, 22.71], [-6.76, 0.52, 22.72], [-3.8, -0.48, 22.68], [-10.29, -0.09, 24.55], [-9.08, 2.92, 24.33], [-7.9, 3.29, 24.4], [-10.24, 2.53, 24.33], [-15.81, -0.0, 7.03], [-11.99, -2.82, 6.82], [-10.98, -2.13, 6.83], [-4.83, 2.12, 6.83], [-9.36, -2.82, 8.45], [-2.63, 0.0, 8.64], [-1.55, 0.57, 8.65], [-14.26, -0.57, 8.65], [-15.82, 0.0, 10.38], [-3.82, 2.82, 10.33], [-10.87, -2.33, 10.32], [-4.95, 2.33, 10.32], [-9.36, -2.82, 12.1], [-2.64, 0.0, 12.1], [-1.5, 0.48, 12.1], [-14.32, -0.48, 12.1], [-8.18, -5.64, 13.86], [-12.0, -2.82, 13.86], [-10.86, -2.35, 13.86], [-4.95, 2.35, 13.86], [-9.36, -2.82, 15.63], [-2.64, 0.0, 15.63], [-1.5, 0.48, 15.63], [-14.32, -0.48, 15.63], [-8.18, -5.64, 17.4], [-12.0, -2.82, 17.4], [-10.86, -2.35, 17.4], [-4.95, 2.35, 17.4], [-9.36, -2.82, 19.16], [-2.64, 0.0, 19.16], [-1.5, 0.48, 19.16], [-14.32, -0.48, 19.16], [-8.15, -5.62, 20.94], [-3.82, 2.82, 20.89], [-10.86, -2.35, 20.93], [-4.95, 2.34, 20.85], [-9.36, -2.84, 22.69], [-2.67, -0.01, 22.68], [-1.52, 0.44, 22.69], [-14.3, -0.43, 22.76], [-5.25, -0.07, 24.49], [-3.79, 2.87, 24.13], [-10.86, -2.26, 24.38], [-4.84, 2.26, 24.05], [-10.54, -0.0, 7.03], [-6.72, -2.82, 6.82], [-5.71, -2.13, 6.83], [-7.74, -3.52, 6.83], [-11.73, 2.82, 8.45], [-13.17, 0.0, 8.64], [-12.09, 0.57, 8.65], [-8.98, -0.57, 8.65], [-10.54, 0.0, 10.38], [-6.73, -2.82, 10.33], [-5.6, -2.33, 10.32], [-7.85, -3.31, 10.32], [-4.09, -2.82, 12.1], [-13.18, 0.0, 12.1], [-12.05, 0.48, 12.1], [-9.04, -0.48, 12.1], [-10.55, 0.0, 13.86], [-6.73, -2.82, 13.86], [-5.59, -2.35, 13.86], [-7.86, -3.3, 13.86], [-4.09, -2.82, 15.63], [-13.18, 0.0, 15.63], [-12.05, 0.48, 15.63], [-9.04, -0.48, 15.63], [-10.55, 0.0, 17.4], [-6.73, -2.82, 17.4], [-5.59, -2.35, 17.4], [-7.86, -3.3, 17.4], [-4.09, -2.82, 19.16], [-13.18, 0.0, 19.16], [-12.05, 0.48, 19.16], [-9.04, -0.48, 19.16], [-10.56, -0.03, 20.96], [-6.73, -2.82, 20.87], [-5.6, -2.34, 20.84], [-7.86, -3.29, 20.91], [-11.72, 2.77, 22.6], [-13.14, -0.01, 22.81], [-11.99, 0.42, 22.86], [-9.0, -0.49, 22.71], [-0.24, -0.05, 24.52], [-6.75, -2.85, 24.08], [-5.72, -2.21, 23.99], [-7.79, -3.48, 24.29], [-9.2, -0.54, 44.22], [-11.13, 0.78, 44.33], [-11.24, -1.87, 44.34], [-3.14, 2.28, 42.57], [-9.29, -1.93, 42.44], [-9.12, 0.85, 42.44], [-9.21, -0.54, 40.45], [-11.13, 0.87, 40.47], [-11.25, -1.95, 40.47], [-3.14, 2.29, 38.51], [-9.29, -1.94, 38.51], [-9.13, 0.87, 38.51], [-9.21, -0.53, 36.53], [-11.13, 0.88, 36.53], [-11.24, -1.95, 36.53], [-3.14, 2.29, 34.56], [-9.29, -1.94, 34.56], [-9.13, 0.87, 34.56], [-9.21, -0.53, 32.59], [-11.13, 0.88, 32.59], [-11.24, -1.95, 32.59], [-3.14, 2.29, 30.64], [-9.3, -1.95, 30.62], [-9.1, 0.87, 30.62], [-9.22, -0.55, 28.58], [-11.1, 0.91, 28.69], [-11.24, -1.94, 28.66], [-3.06, 2.3, 26.77], [-9.27, -2.18, 26.91], [-9.45, 0.65, 26.45], [-5.25, -0.54, 44.22], [-7.17, 0.78, 44.33], [-7.29, -1.87, 44.34], [-7.36, -3.36, 42.57], [-5.34, -1.93, 42.44], [-5.17, 0.85, 42.44], [-5.25, -0.54, 40.45], [-7.17, 0.87, 40.47], [-7.29, -1.95, 40.47], [-7.37, -3.36, 38.51], [-5.34, -1.94, 38.51], [-5.17, 0.87, 38.51], [-5.25, -0.53, 36.53], [-7.18, 0.88, 36.53], [-7.28, -1.95, 36.53], [-7.37, -3.36, 34.56], [-5.34, -1.94, 34.56], [-5.17, 0.87, 34.56], [-5.25, -0.53, 32.59], [-7.18, 0.88, 32.59], [-7.28, -1.95, 32.59], [-7.37, -3.35, 30.65], [-5.34, -1.95, 30.65], [-5.19, 0.88, 30.59], [-5.27, -0.55, 28.61], [-7.22, 0.93, 28.52], [-7.27, -1.91, 28.72], [-7.31, -3.35, 26.85], [-5.34, -2.01, 26.84], [-5.19, 0.8, 26.53], [-1.3, -0.54, 44.22], [-3.22, 0.78, 44.33], [-3.34, -1.87, 44.34], [-11.05, 2.28, 42.57], [-9.03, 3.71, 42.44], [-1.21, 0.85, 42.44], [-1.3, -0.54, 40.45], [-3.22, 0.87, 40.47], [-3.34, -1.95, 40.47], [-11.05, 2.29, 38.51], [-9.02, 3.7, 38.51], [-1.22, 0.87, 38.51], [-1.3, -0.53, 36.53], [-3.22, 0.88, 36.53], [-3.33, -1.95, 36.53], [-11.05, 2.29, 34.56], [-9.02, 3.7, 34.56], [-1.22, 0.87, 34.56], [-1.3, -0.53, 32.59], [-3.22, 0.88, 32.59], [-3.33, -1.95, 32.59], [-11.05, 2.29, 30.65], [-9.0, 3.69, 30.62], [-1.24, 0.86, 30.63], [-1.3, -0.58, 28.61], [-3.2, 0.9, 28.58], [-3.37, -1.91, 28.72], [-11.1, 2.29, 26.83], [-9.02, 3.4, 27.0], [-1.14, 0.72, 26.49], [-13.16, -0.54, 44.22], [-7.44, -4.86, 44.33], [-7.02, 3.78, 44.34], [-7.1, 2.28, 42.57], [-5.07, 3.71, 42.44], [-13.07, 0.85, 42.44], [-13.16, -0.54, 40.45], [-7.44, -4.77, 40.47], [-7.02, 3.69, 40.47], [-7.1, 2.29, 38.51], [-5.07, 3.7, 38.51], [-13.08, 0.87, 38.51], [-13.16, -0.53, 36.53], [-7.45, -4.76, 36.53], [-7.02, 3.7, 36.53], [-7.1, 2.29, 34.56], [-5.07, 3.7, 34.56], [-13.08, 0.87, 34.56], [-13.16, -0.53, 32.59], [-7.45, -4.76, 32.59], [-7.02, 3.7, 32.59], [-7.1, 2.29, 30.63], [-5.05, 3.69, 30.63], [-13.09, 0.88, 30.62], [-13.15, -0.54, 28.61], [-7.48, -4.75, 28.66], [-6.97, 3.72, 28.66], [-6.99, 2.37, 26.74], [-5.04, 3.54, 26.84], [-13.06, 0.92, 26.75]], "largest_force_eV_per_A": 0.212}, "run_times": ["structure search with the learned potential PET-MAD and D3 (252 atoms): 939 s on 16 vCPUs (AMD EPYC).", "r²SCAN+rVV10 potentials and edges of a bulk crystal in our DFT code, 2 runs (3 to 4 atoms): 4 s each on 16 vCPUs (AMD EPYC).", "HSE06 band edges of a bulk crystal in our DFT code, 2 runs (3 to 4 atoms): 6 s each on 16 vCPUs (AMD EPYC).", "r²SCAN+rVV10 relaxation of a slab in our DFT code, 3 runs (120 to 252 atoms): 166 to 1,608 s each on 16 vCPUs (AMD EPYC, Intel Xeon).", "r²SCAN+rVV10 single point of a slab in our DFT code, 3 runs (120 to 252 atoms): 68 to 437 s each on 16 vCPUs (AMD EPYC, Intel Xeon)."]}